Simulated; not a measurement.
{"material": "P-6m2 WC(10-10) on I-42d AgGaSe₂(110)", "family": "metals on semiconductors and insulators", "design": {"substrate": "AgGaSe2", "film": "WC", "fit": 1}, "method": "One abrupt interface between two stoichiometric slabs in vacuum, at 0 K, with the film strained to the substrate. Indices are on the axes of each space group's standard setting. Each crystal was relaxed beforehand in r²SCAN+rVV10 in VASP. The learned potential PET-MAD ranked its faces and endings, and with D3 chose the arrangement, and but for magnetic metals and some other magnets set the film's thinning and inner displacements and each slab's far face, which DFT holds as they are. r²SCAN+rVV10 in our DFT code (PAW, 480 eV, dipole correction) relaxed up to 6 Å on each side of the interface, and the same atoms of each slab alone, for up to three pairs of endings. The values are those of the pair with the highest work of separation less the cost of its two cuts, which is the potential's less what the bare slabs gain in DFT. Band edges are those of the unstrained bulk crystals in HSE06, plus any spin–orbit shift from r²SCAN in VASP, lined up by the atoms' potentials in each slab's middle, and followed to the interface along any field there.", "check_against_measurements": {"summary": "The barriers were compared with published measurements on 249 pairs, whatever face was measured and with a pair's two barriers related by its measured gap, and were 0.45 eV off for electrons and 0.53 for holes (root mean square), with the largest misses on wide gaps. Their differences between two substrates under one metal beat predicting none, though for electrons only narrowly without the gaps of over 5 eV, but those between two metals on one substrate didn't: they were 0.44 eV off against 0.38, though 70% of those measured at 0.2 eV or more had the right sign. The works were compared with those of 62 pairs, mostly from liquid drops on ceramics or glass and then raised by 28% (the median by which the solid metals' calculated surface energies exceed their liquids' measured surface tensions), and were 0.76 J/m² too high on average, most of all on nitrides, SiC and diamond, and their differences were worse than predicting none (1.04 against 0.54 J/m²). The dipole is unchecked. Where two metals' barriers were calculated to differ by 0.65 eV or more, the measured difference was typically a third of that, so a ranking of metals is the calculation's, and may not hold in real contacts. The 25 electron barriers that were calculated at 0.6 eV or less, with 1.5 eV or more for holes, were 0.5 eV too low on average. About a fifth of the library was added after this comparison: most of its magnets, ordered alloys and semimetals, every crystal of over 24 atoms, and those with Pr, Nd or a noble gas. Eleven electron barriers with those metals, seven of them Cr's, were then 0.77 eV off, or 0.43 without Cr on BN, which was 2.2 eV too low. Three more were stopped unfinished.", "properties": {"electron barrier": {"bar": "missed, with an error in a change of substrate of 0.63 eV, against a bar of 0.40 and 1.31 for predicting no change", "least_change_taken_as_resolved": "0.65 eV"}, "hole barrier": {"bar": "missed, with an error in a change of substrate of 0.80 eV, against a bar of 0.40 and 1.71 for predicting no change", "least_change_taken_as_resolved": "0.8 eV"}}, "failed": {"a barrier's change between two metals on one substrate": "an error of 0.44 eV, against a bar of 0.40 and 0.38 for predicting no change", "work of separation": "an error in a change of 1.04 J/m², against a bar of 0.45 and 0.54 for predicting no change"}}, "known_limit": "Against measurements of liquid metals on crystals with a gap, this method's works of separation did worse than predicting no change. They are those of ideal, clean faces, and can be many times the measured ones, above all on diamond, SiC and nitrides. Our DFT code often warns that a k-mesh, which is shifted off Γ, lacks the crystal's symmetry. For 107 bulk crystals with that warning, the HSE06 gaps were within 0.1 eV of VASP's. Its effect on the slabs is untested.", "warnings": ["Nothing tests how far the two crystals would react in time, or whether this interface could be grown. Other faces, endings or oxygen contents can give very different values."], "caution": "Some of these results are doubtful; see the notes after them.", "substrate": {"formula": "AgGaSe2", "space_group": "I-42d", "lattice_lengths_A": [5.982, 5.982, 10.955], "face": "(110)", "cells_in_the_ending": 1, "outer_planes_before_relaxing": "AgGaSe₂, AgGaSe₂ at 2.2 Å", "on_the_relaxed_bare_face": "each element's outermost atom lies at a depth of 0.0 Å for Se, 1.1 Å for Ag and 1.1 Å for Ga", "hse06_gap_eV": 1.39, "r2scan_rvv10_gap_without_spin_orbit_coupling_eV": 0.83, "spin_orbit_coupling_included": true, "bare_ionisation_energy_eV": 5.96, "bare_electron_affinity_eV": 4.57}, "film": {"formula": "WC", "space_group": "P-6m2", "lattice_lengths_A": [2.905, 2.905, 2.833], "face": "(10-10)", "cells_in_the_ending": 1, "outer_planes_before_relaxing": "C, W at 0.8 Å, C at 2.5 Å", "on_the_relaxed_bare_face": "each element's outermost atom lies at a depth of 0.0 Å for C and 0.7 Å for W", "note": "The lattice lengths are the unstrained crystal's, and the bare levels the strained film's.", "bare_work_function_eV": 5.64}, "fit": "12 cells of WC(10-10) on 2 of AgGaSe₂(110), with [1-210] along [1-10], in 92.7 Å² and 208 atoms; the film is strained by −2.9% and −3.3% in the plane and +1.8% along its normal", "values": {"electron_barrier_eV": 0.03, "hole_barrier_eV": 1.36, "work_of_separation_J_per_m2": 1.05, "shortest_distance_across_A": 1.94, "interface_dipole_eV": 1.04}, "standard_errors": {"electron_barrier_eV": 0.2, "hole_barrier_eV": 0.2, "interface_dipole_eV": 0.2}, "definitions": {"electron_barrier_eV": "The substrate's conduction edge less the Fermi level.", "hole_barrier_eV": "The Fermi level less the substrate's valence edge.", "work_of_separation_J_per_m2": "The energy to part the interface into two relaxed slabs, with the film still strained.", "shortest_distance_across_A": "The shortest distance between an atom of the substrate and one of the film.", "interface_dipole_eV": "How far joining raises the film's levels against the substrate's, from where a common vacuum level puts them.", "standard_errors": "Rough allowances for tied endings, a field in a slab, charge in r²SCAN's bands or a semimetal's gap on the k-mesh. They aren't statistical, and leave out the method's own error."}, "search": ["the learned potential PET-MAD, with D3's dispersion, relaxed 32 placings, and has a work of separation of 0.84 J/m² for this one", "AgGaSe₂ ends, before relaxing and in one cell of its face, in AgGaSe₂, AgGaSe₂ at 2.2 Å", "WC ends, before relaxing and in one cell of its face, in C, W at 0.8 Å, C at 2.5 Å"], "other_endings": [], "bonding": "shortest distance across 1.94 Å (C–Se, the film's atom first); contacts within 1.17 times their covalent radii and 0.7 Å of both atoms' shortest: C–Se 4.3 per nm² at 1.94–2.01 Å, C–Ga 4.3 per nm² at 2.06–2.11 Å, C–Ag 4.3 per nm² at 2.29–2.41 Å, W–Ga 2.2 per nm² at 2.68–2.77 Å, W–Ag 4.3 per nm² at 2.85–2.97 Å", "structure": {"cell_A": [[5.17, 6.695, 0.0], [-8.671, 6.695, 0.0], [0.0, 0.0, 48.0]], "symbols": "Se Ag Ga Se Se Ag Ga Se Se Ag Ga Se Se Ag Ga Se Se Ag Ga Se Se Ag Ga Se Se Ag Ga Se Se Ag Ga Se Se Ag Ga Se Se Ag Ga Se Se Ag Ga Se Se Ag Ga Se Se Ag Ga Se Se Ag Ga Se Se Ag Ga Se Se Ag Ga Se Se Ag Ga Se Se Ag Ga Se Se Ag Ga Se Se Ag Ga Se Se Ag Ga Se Se Ag Ga Se W C W C W C W C W C W C W C W C W C W C W C W C W C W C W C W C W C W C W C W C W C W C W C W C W C W C W C W C W C W C W C W C W C W C W C W C W C W C W C W C W C W C W C W C W C W C W C W C W C W C W C W C W C W C W C W C W C W C W C W C", "substrate_atoms": 88, "positions_from_the_learned_potential_A": [[2.89, 6.03, 6.74], [2.32, 3.78, 7.85], [-2.22, 6.89, 7.86], [0.0, 2.49, 7.4], [-0.65, 5.83, 9.31], [-4.92, 6.54, 9.16], [-2.65, 10.12, 9.42], [-4.9, 9.23, 9.61], [0.27, 2.64, 11.4], [-1.77, 6.71, 11.55], [-6.09, 10.03, 11.54], [2.69, 5.75, 11.63], [-5.08, 9.1, 13.52], [-2.63, 10.04, 13.65], [-5.21, 6.7, 13.65], [-0.59, 5.96, 13.78], [2.87, 5.96, 15.63], [2.58, 3.35, 15.76], [-1.75, 6.7, 15.76], [0.13, 2.41, 15.89], [-0.75, 5.76, 17.75], [-5.21, 6.7, 17.88], [-2.63, 10.04, 17.88], [-4.92, 9.31, 18.01], [0.29, 2.61, 19.86], [-1.75, 6.7, 19.99], [2.58, 3.35, 19.99], [2.71, 5.76, 20.12], [-5.08, 9.1, 21.98], [-2.63, 10.04, 22.11], [-5.21, 6.7, 22.11], [-0.59, 5.96, 22.24], [2.84, 6.06, 24.13], [-5.99, 10.15, 24.17], [-1.75, 6.66, 24.22], [0.23, 2.47, 24.34], [-0.83, 5.72, 26.27], [-5.23, 6.94, 26.34], [-2.69, 10.06, 26.38], [-5.01, 9.47, 26.51], [0.34, 2.31, 28.14], [-7.67, 6.24, 28.45], [2.63, 3.52, 28.58], [3.28, 5.97, 28.31], [-4.03, 6.03, 6.74], [-4.6, 3.78, 7.85], [4.7, 6.89, 7.86], [-1.75, 9.19, 7.4], [-2.4, 12.53, 9.31], [2.0, 6.54, 9.16], [-0.9, 3.42, 9.42], [-3.15, 2.53, 9.61], [-1.48, 9.34, 11.4], [-0.02, 0.01, 11.55], [0.83, 10.03, 11.54], [-4.23, 5.75, 11.63], [1.84, 9.1, 13.52], [-0.88, 3.35, 13.65], [1.71, 6.7, 13.65], [-7.51, 5.96, 13.78], [-4.05, 5.96, 15.63], [-4.34, 3.35, 15.76], [-0.0, 0.0, 15.76], [-1.62, 9.1, 15.89], [-2.5, 12.45, 17.75], [1.71, 6.7, 17.88], [-0.88, 3.35, 17.88], [-3.17, 2.61, 18.01], [-1.46, 9.31, 19.86], [-0.0, 0.0, 19.99], [0.83, 10.04, 19.99], [-4.21, 5.76, 20.12], [1.84, 9.1, 21.98], [-0.88, 3.35, 22.11], [1.71, 6.7, 22.11], [-7.51, 5.96, 22.24], [-4.07, 5.98, 24.13], [0.74, 10.08, 24.17], [-0.04, 0.08, 24.16], [-1.66, 9.06, 24.42], [-2.34, 12.39, 25.96], [1.58, 6.56, 26.47], [-0.91, 3.29, 26.27], [-3.13, 2.47, 26.36], [-1.11, 9.49, 28.14], [-1.88, 6.92, 28.39], [-3.53, 3.11, 28.6], [-4.2, 5.54, 28.25], [-0.04, 0.23, 41.26], [-0.27, 2.18, 40.47], [0.82, 1.35, 38.77], [-1.13, 1.07, 37.89], [-0.04, 0.23, 36.19], [-0.26, 2.19, 35.32], [0.81, 1.35, 33.63], [-1.13, 1.07, 32.73], [-0.03, 0.23, 31.06], [-0.23, 2.21, 30.16], [1.68, 2.46, 41.26], [1.46, 4.42, 40.47], [2.54, 3.58, 38.77], [0.59, 3.3, 37.89], [1.68, 2.46, 36.19], [1.46, 4.42, 35.32], [2.54, 3.58, 33.63], [0.58, 3.3, 32.77], [1.69, 2.47, 31.1], [1.46, 4.41, 30.37], [3.4, 4.7, 41.26], [3.18, 6.65, 40.47], [4.26, 5.81, 38.77], [2.32, 5.53, 37.89], [3.4, 4.7, 36.19], [3.18, 6.65, 35.32], [4.27, 5.82, 33.63], [2.32, 5.54, 32.76], [3.41, 4.7, 31.09], [3.18, 6.61, 30.18], [-2.21, 1.91, 41.26], [-2.44, 3.86, 40.47], [-1.35, 3.02, 38.77], [-3.3, 2.74, 37.89], [-2.21, 1.91, 36.19], [-2.43, 3.86, 35.32], [-1.35, 3.02, 33.62], [-3.29, 2.74, 32.75], [-2.2, 1.9, 31.01], [-2.44, 3.83, 30.29], [-0.49, 4.14, 41.26], [-0.71, 6.09, 40.47], [0.37, 5.25, 38.77], [-1.57, 4.97, 37.89], [-0.49, 4.14, 36.19], [-0.71, 6.09, 35.32], [0.37, 5.26, 33.63], [-1.58, 4.97, 32.76], [-0.48, 4.15, 31.04], [-0.71, 6.08, 30.37], [1.23, 6.37, 41.26], [1.01, 8.32, 40.47], [2.1, 7.49, 38.77], [0.15, 7.21, 37.89], [1.23, 6.37, 36.19], [1.01, 8.32, 35.32], [2.1, 7.49, 33.62], [0.16, 7.21, 32.75], [1.22, 6.37, 31.04], [1.03, 8.35, 30.29], [-4.38, 3.58, 41.26], [-4.6, 5.53, 40.47], [-3.52, 4.7, 38.77], [-5.46, 4.42, 37.89], [-4.38, 3.58, 36.19], [-4.6, 5.53, 35.32], [-3.52, 4.69, 33.63], [-5.47, 4.42, 32.75], [-4.38, 3.56, 31.08], [-4.59, 5.55, 30.19], [-2.66, 5.81, 41.26], [-2.88, 7.76, 40.47], [-1.8, 6.93, 38.77], [-3.74, 6.65, 37.89], [-2.66, 5.81, 36.19], [-2.88, 7.76, 35.32], [-1.79, 6.93, 33.62], [-3.74, 6.64, 32.75], [-2.65, 5.81, 31.05], [-2.89, 7.77, 30.35], [-0.93, 8.04, 41.26], [-1.16, 10.0, 40.47], [-0.07, 9.16, 38.77], [-2.02, 8.88, 37.89], [-0.93, 8.04, 36.19], [-1.15, 10.0, 35.32], [-0.07, 9.16, 33.62], [-2.01, 8.88, 32.75], [-0.93, 8.03, 31.05], [-1.19, 9.97, 30.15], [-6.55, 5.25, 41.26], [-6.77, 7.21, 40.47], [-5.69, 6.37, 38.77], [-7.63, 6.09, 37.89], [-6.55, 5.25, 36.19], [-6.77, 7.21, 35.32], [-5.68, 6.37, 33.63], [-7.63, 6.09, 32.77], [-6.55, 5.25, 31.04], [-6.76, 7.2, 30.36], [-4.82, 7.49, 41.26], [-5.05, 9.44, 40.47], [-3.96, 8.6, 38.77], [-5.91, 8.32, 37.89], [-4.82, 7.49, 36.19], [-5.04, 9.44, 35.32], [-3.96, 8.6, 33.63], [-5.9, 8.32, 32.77], [-4.82, 7.5, 31.05], [-5.07, 9.46, 30.27], [-3.1, 9.72, 41.26], [-3.32, 11.67, 40.47], [-2.24, 10.83, 38.77], [-4.19, 10.55, 37.89], [-3.1, 9.72, 36.19], [-3.32, 11.67, 35.32], [-2.23, 10.83, 33.62], [-4.18, 10.56, 32.77], [-3.12, 9.72, 31.04], [-3.31, 11.67, 30.38]], "relaxed_positions_A": [[2.89, 6.03, 6.74], [2.32, 3.78, 7.85], [-2.22, 6.89, 7.86], [0.0, 2.49, 7.4], [-0.65, 5.83, 9.31], [-4.92, 6.54, 9.16], [-2.65, 10.12, 9.42], [-4.9, 9.23, 9.61], [0.27, 2.64, 11.4], [-1.77, 6.71, 11.55], [-6.09, 10.03, 11.54], [2.69, 5.75, 11.63], [-5.08, 9.1, 13.52], [-2.63, 10.04, 13.65], [-5.21, 6.7, 13.65], [-0.59, 5.96, 13.78], [2.87, 5.96, 15.63], [2.58, 3.35, 15.76], [-1.75, 6.7, 15.76], [0.13, 2.41, 15.89], [-0.75, 5.76, 17.75], [-5.21, 6.7, 17.88], [-2.63, 10.04, 17.88], [-4.92, 9.31, 18.01], [0.29, 2.61, 19.86], [-1.75, 6.7, 19.99], [2.58, 3.35, 19.99], [2.71, 5.76, 20.12], [-5.08, 9.1, 21.98], [-2.63, 10.04, 22.11], [-5.21, 6.7, 22.11], [-0.59, 5.96, 22.24], [2.84, 6.05, 24.13], [-6.03, 10.14, 24.16], [-1.77, 6.65, 24.22], [0.21, 2.43, 24.34], [-0.83, 5.67, 26.24], [-5.21, 6.98, 26.46], [-2.76, 10.03, 26.45], [-5.08, 9.52, 26.53], [0.33, 2.23, 28.16], [-7.66, 6.25, 28.43], [2.56, 3.67, 28.62], [3.33, 6.1, 28.26], [-4.03, 6.03, 6.74], [-4.6, 3.78, 7.85], [4.7, 6.89, 7.86], [-1.75, 9.19, 7.4], [-2.4, 12.53, 9.31], [2.0, 6.54, 9.16], [-0.9, 3.42, 9.42], [-3.15, 2.53, 9.61], [-1.48, 9.34, 11.4], [-0.02, 0.01, 11.55], [0.83, 10.03, 11.54], [-4.23, 5.75, 11.63], [1.84, 9.1, 13.52], [-0.88, 3.35, 13.65], [1.71, 6.7, 13.65], [-7.51, 5.96, 13.78], [-4.05, 5.96, 15.63], [-4.34, 3.35, 15.76], [0.0, 0.0, 15.76], [-1.62, 9.1, 15.89], [-2.5, 12.45, 17.75], [1.71, 6.7, 17.88], [-0.88, 3.35, 17.88], [-3.17, 2.61, 18.01], [-1.46, 9.31, 19.86], [0.0, 0.0, 19.99], [0.83, 10.04, 19.99], [-4.21, 5.76, 20.12], [1.84, 9.1, 21.98], [-0.88, 3.35, 22.11], [1.71, 6.7, 22.11], [-7.51, 5.96, 22.24], [-4.1, 6.01, 24.15], [0.64, 10.13, 24.11], [-0.03, 0.04, 24.19], [-1.71, 9.04, 24.45], [-2.28, 12.33, 25.92], [1.54, 6.6, 26.46], [-0.94, 3.24, 26.29], [-3.2, 2.52, 26.31], [-1.11, 9.49, 28.2], [-1.8, 6.86, 28.39], [-3.43, 2.95, 28.62], [-4.17, 5.48, 28.3], [-0.05, 0.25, 41.16], [-0.27, 2.2, 40.37], [0.81, 1.36, 38.67], [-1.13, 1.08, 37.79], [-0.05, 0.25, 36.09], [-0.27, 2.2, 35.23], [0.81, 1.37, 33.54], [-1.13, 1.09, 32.66], [-0.03, 0.24, 30.99], [-0.24, 2.22, 30.09], [1.67, 2.48, 41.16], [1.45, 4.43, 40.37], [2.53, 3.6, 38.67], [0.59, 3.32, 37.79], [1.67, 2.48, 36.09], [1.45, 4.43, 35.23], [2.54, 3.6, 33.54], [0.58, 3.32, 32.67], [1.68, 2.47, 31.03], [1.47, 4.42, 30.24], [3.4, 4.71, 41.16], [3.17, 6.66, 40.37], [4.26, 5.83, 38.67], [2.31, 5.55, 37.79], [3.4, 4.71, 36.09], [3.18, 6.66, 35.23], [4.26, 5.83, 33.54], [2.31, 5.56, 32.67], [3.41, 4.72, 31.03], [3.18, 6.64, 30.14], [-2.22, 1.92, 41.16], [-2.44, 3.87, 40.37], [-1.36, 3.04, 38.67], [-3.3, 2.76, 37.79], [-2.22, 1.92, 36.09], [-2.44, 3.87, 35.23], [-1.35, 3.04, 33.53], [-3.3, 2.76, 32.68], [-2.21, 1.92, 30.98], [-2.45, 3.83, 30.2], [-0.5, 4.15, 41.16], [-0.72, 6.1, 40.37], [0.37, 5.27, 38.67], [-1.58, 4.99, 37.79], [-0.49, 4.15, 36.09], [-0.71, 6.11, 35.23], [0.37, 5.27, 33.53], [-1.58, 4.99, 32.66], [-0.49, 4.16, 30.95], [-0.71, 6.1, 30.29], [1.23, 6.38, 41.16], [1.01, 8.34, 40.37], [2.09, 7.5, 38.67], [0.14, 7.22, 37.79], [1.23, 6.39, 36.09], [1.01, 8.34, 35.23], [2.09, 7.5, 33.53], [0.15, 7.23, 32.66], [1.22, 6.39, 30.95], [1.04, 8.38, 30.16], [-4.39, 3.59, 41.16], [-4.61, 5.55, 40.37], [-3.52, 4.71, 38.67], [-5.47, 4.43, 37.79], [-4.39, 3.6, 36.09], [-4.61, 5.55, 35.23], [-3.52, 4.71, 33.54], [-5.47, 4.43, 32.68], [-4.39, 3.59, 31.04], [-4.6, 5.55, 30.19], [-2.66, 5.83, 41.16], [-2.89, 7.78, 40.37], [-1.8, 6.94, 38.67], [-3.75, 6.66, 37.79], [-2.66, 5.83, 36.09], [-2.88, 7.78, 35.23], [-1.8, 6.94, 33.53], [-3.75, 6.66, 32.67], [-2.66, 5.82, 30.99], [-2.91, 7.78, 30.32], [-0.94, 8.06, 41.16], [-1.16, 10.01, 40.37], [-0.08, 9.18, 38.67], [-2.02, 8.9, 37.79], [-0.94, 8.06, 36.09], [-1.16, 10.01, 35.23], [-0.08, 9.17, 33.54], [-2.02, 8.9, 32.67], [-0.94, 8.05, 30.98], [-1.19, 9.99, 30.13], [-6.55, 5.27, 41.16], [-6.78, 7.22, 40.37], [-5.69, 6.39, 38.67], [-7.64, 6.11, 37.79], [-6.55, 5.27, 36.09], [-6.77, 7.22, 35.23], [-5.69, 6.38, 33.55], [-7.63, 6.11, 32.69], [-6.57, 5.27, 30.99], [-6.77, 7.21, 30.3], [-4.83, 7.5, 41.16], [-5.05, 9.45, 40.37], [-3.97, 8.62, 38.67], [-5.91, 8.34, 37.79], [-4.83, 7.5, 36.09], [-5.05, 9.45, 35.23], [-3.97, 8.61, 33.54], [-5.91, 8.34, 32.69], [-4.83, 7.52, 30.99], [-5.08, 9.48, 30.21], [-3.11, 9.73, 41.16], [-3.33, 11.68, 40.37], [-2.25, 10.85, 38.67], [-4.19, 10.57, 37.79], [-3.11, 9.73, 36.09], [-3.33, 11.69, 35.23], [-2.24, 10.85, 33.54], [-4.19, 10.57, 32.69], [-3.13, 9.73, 30.98], [-3.31, 11.68, 30.32]], "largest_force_eV_per_A": 0.064}, "notes_on_the_results": {"warnings": ["The Fermi level has reached r²SCAN's own conduction band, whose carriers hold it back, so the barriers are less sure. The edges are read just behind the relaxed atoms."]}, "run_times": ["structure search with the learned potential PET-MAD and D3 (208 atoms): 295 s on 16 vCPUs (AMD EPYC).", "r²SCAN+rVV10 potentials and edges of a bulk crystal in our DFT code (8 atoms): 7 s on 16 vCPUs (Intel Xeon).", "HSE06 band edges of a bulk crystal in our DFT code (8 atoms): 15 s on 16 vCPUs (AMD EPYC).", "r²SCAN+rVV10 relaxation of a slab in our DFT code, 3 runs (88 to 208 atoms): 159 to 3,100 s each on 16 vCPUs (Intel Xeon).", "r²SCAN+rVV10 single point of a slab in our DFT code (208 atoms): 427 s on 60 vCPUs (Intel Xeon).", "r²SCAN+rVV10 single point of a slab in our DFT code, 2 runs (88 to 120 atoms): 84 to 266 s each on 16 vCPUs (Intel Xeon)."]}